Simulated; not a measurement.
{"property": "binding of a point defect to a dislocation", "host": "Mo", "host_structure": "bcc", "dislocation": "1/2⟨111⟩ 71° mixed dislocation", "burgers_vector": "1/2⟨111⟩, 2.71 Å long", "line": "⟨111⟩", "glide_plane": "{110}", "defect": "interstitial O", "series": ["Interstitials at the 1/2⟨111⟩ 71° mixed dislocation in Mo, by defect", "Interstitial O at the dislocations of Mo, by dislocation", "Interstitial O at the 1/2⟨111⟩ 71° mixed dislocation in bcc elements, by host"], "definition": "The defect's energy in the perfect crystal less that at its best place found at the core, each over the same cell without it, so that a positive value means attraction. The defect is defined by the atoms added and removed, and may take any shape.", "cell": "A periodic cell of 609 atoms, 8.1 Å long along the line, has two straight dislocations of opposite sign. Each lies 22 Å from the nearest other, and the cell was strained to cancel its mean normal stresses across the line, which leaves shear stresses of up to 0.6 GPa. One dislocation takes the defect.", "method": "Plane-wave PAW DFT in our DFT code, at 0 K, with no vibrations or spin–orbit coupling. Every run has a cutoff of 330 eV (the middle of its fade, and below the program's default for many elements) and Gaussian smearing of 0.25 eV. PBEsol relaxed the structures, at its own lattice. The values in r²SCAN and RPBE are single points on those, scaled to each one's own volume. Each supercell's energy follows our DFT code's search for lower electronic states, magnetic ones included. The reference is a perfect supercell of 216 atoms with the same length along the line. Forces are under 0.02 eV/Å, with the atoms over 11 Å across the line from the defect held, on a 1×1×2 k-mesh that is shifted by a quarter step. Half-shifted meshes of 2×2×8 and 3×3×8 in the two cells, run from the same moments with no new search, change PBEsol's binding by +0.00 eV, which is added to each method's value. They also decide between places within 0.08 eV.", "search": "At the core the learned potential PET-MAD made 88 relaxations, from unlike hollows and other places and from random leaps. DFT relaxed 4 structures: the lowest of those. The perfect crystal was searched likewise, with 2 in DFT.", "known_errors": "This kind of calculation narrowly missed its check against measurements. r²SCAN gave 9 of 13 bindings within a factor of 1.5 (median error 18%), while H in Al, N in Fe, O in Ta and Ag in Al were 36 to 70% too weak. Differences between like cases had 13 of 16 signs right, but a median error of 53%, where 50% was allowed. That covers only the hosts Al, Fe, Ni, Cu, Ag, Ta and W. In a test with embedded-atom potentials, this cell bound a vacancy 9% more strongly in W and 9% more strongly in Fe than a cell over twice as wide. In 5 DFT repeats, a line at least half as long again changed the binding by 0.015 eV (3%) on average. In 11 random cases, a search twice as wide and from another seed changed none by over 0.03 eV (3%). On nine bindings in Al, Cu, Mo and W, eight of them in smaller cells, r²SCAN in VASP differed by 0.012 eV (2%) on average, and by at most 0.035 eV (9%). On 27 in Al, Nb and Ta it differed by 0.029 eV (4%) on average, and most for Fe, whose moments differed too: by 0.12 eV (14%) in Ta, and by 0.23 eV in Nb, where our DFT code found no binding. In 58 tests of r²SCAN, PBEsol and RPBE on small cells, these settings gave forces within 0.5% of those at 600 eV with the default cores.", "binding_energy_eV": {"PBEsol": 2.21, "r²SCAN": 2.22, "RPBE": 2.11}, "agreement": "All find attraction. They span 0.11 eV, or 5% of their mean size.", "by_place": {"about": "PBEsol's binding at each unlike place that it relaxed, on the relaxations' mesh, plus the finer meshes' change of the best place's binding. So the other rows can be 0.1 eV off.", "columns": ["x from the core's middle (Å)", "y", "the clean site's volume (% over the crystal's)", "nearest atoms", "binding (eV)"], "rows": [[0.4, 1.7, 6.2, "5 Mo at 2.05–2.31 Å", 2.21], [0.3, 2.4, 9.2, "5 Mo at 2.04–2.27 Å", 2.15], [1.1, 3.0, 9.2, "5 Mo at 2.01–2.20 Å", 1.87]]}, "structures_in_PBEsol": {"about": "Of the main states. Atoms are given in Å from the guest, with z along the line, and at the core y normal to {110}. The crystal's nearest neighbours are 2.71 Å apart. An interstitial's clean site is the six nearest atoms of the clean cell. A Löwdin charge depends on its basis, and suits only a comparison of the two places.", "clean_core": {"atoms_unlike_the_crystal's_by_common_neighbour_analysis_in_2.71_ang_of_line": {"other": 4}}, "at_the_core": {"ang_from_the_core's_middle": 1.8, "side": "away from the extra half-plane (stretched)", "clean_site's_Voronoi_volume_percent_over_the_crystal's": 6.2, "nearest_atoms": "5 Mo at 2.05–2.31 Å", "host_atoms_that_moved_over_0.3_bonds": 0, "Lowdin_charge_e": -0.6, "moment_added_to_the_cell_muB": 0.0, "atoms": ["O 0.00 0.00 0.00", "Mo 1.58 0.14 -1.30", "Mo 1.36 0.16 1.55", "Mo -2.09 0.10 0.29", "Mo -0.32 2.14 -0.47", "Mo 0.78 -2.17 -0.05", "Mo -1.54 -2.31 -0.88", "Mo -0.35 2.24 2.29", "Mo -2.05 0.11 -2.48", "Mo -1.52 -2.28 1.84", "Mo 2.49 2.36 0.56", "Mo -1.92 0.15 2.99", "Mo 0.79 -2.22 2.67", "Mo 0.80 -2.23 -2.76", "Mo 3.16 -2.03 0.75", "Mo -0.33 2.18 -3.16"]}, "in_the_perfect_crystal": {"nearest_atoms": "5 Mo at 1.93–2.22 Å", "host_atoms_that_moved_over_0.3_bonds": 0, "Lowdin_charge_e": -0.56, "moment_added_to_the_cell_muB": 0.0, "atoms": ["O 0.00 0.00 0.00", "Mo 1.00 -1.24 1.09", "Mo -0.58 1.47 -1.12", "Mo -1.78 -1.03 -0.01", "Mo -0.47 1.20 1.78", "Mo 0.81 -1.02 -1.80", "Mo 2.13 1.22 -0.01", "Mo -1.74 -1.03 2.72", "Mo -3.05 1.23 0.87", "Mo -1.76 -1.00 -2.74", "Mo -0.45 -3.26 -0.89", "Mo 2.10 1.19 2.70", "Mo 0.81 3.43 0.86", "Mo 2.09 1.21 -2.72", "Mo 3.39 -1.02 -0.89", "Mo -0.46 -3.26 1.83", "Mo -3.05 1.22 -1.85", "Mo -1.77 3.47 -0.04", "Mo 0.83 -1.03 3.66", "Mo 2.13 -3.27 0.02", "Mo -0.47 1.22 -3.69", "Mo 3.43 -1.04 1.84", "Mo 0.82 3.47 -1.87"]}}, "run_times": ["PBEsol relaxation of the host alone in the dipole's cell, with a search for lower electronic states, in our DFT code (609 atoms): 175 s on one H200.", "a search of a defect's sites and shapes, with the learned potential PET-MAD, 2 runs (216 to 609 atoms): 285 to 478 s each on 16 vCPUs (AMD EPYC).", "PBEsol relaxation of the defect in the dipole's cell, with a search for lower electronic states, in our DFT code, 3 runs (610 atoms): 165 to 174 s each on one H100.", "PBEsol relaxation of the defect in the dipole's cell, with a search for lower electronic states, in our DFT code (610 atoms): 182 s on one H200.", "PBEsol single point of the host alone in the dipole's cell, on a finer mesh, in our DFT code (609 atoms): 94 s on one H100.", "PBEsol single point of the defect in the dipole's cell, on a finer mesh, in our DFT code, 2 runs (610 atoms): 82 to 89 s each on one H200.", "r²SCAN single point of the defect in the dipole's cell, with a search for lower electronic states, in our DFT code (610 atoms): 265 s on one H200.", "r²SCAN single point of the host alone in the dipole's cell, with a search for lower electronic states, in our DFT code (609 atoms): 256 s on one H100.", "RPBE single point of the defect in the dipole's cell, with a search for lower electronic states, in our DFT code (610 atoms): 143 s on one H100.", "RPBE single point of the host alone in the dipole's cell, with a search for lower electronic states, in our DFT code (609 atoms): 140 s on one H200.", "PBEsol relaxation of the host alone in the perfect supercell, with a search for lower electronic states, in our DFT code (216 atoms): 694 s on 16 vCPUs (AMD EPYC).", "PBEsol relaxation of the defect in the perfect supercell, with a search for lower electronic states, in our DFT code, 2 runs (217 atoms): 719 to 898 s each on 16 vCPUs (AMD EPYC).", "PBEsol single point of the host alone in the perfect supercell, on a finer mesh, in our DFT code (216 atoms): 24 s on one H100.", "PBEsol single point of the defect in the perfect supercell, on a finer mesh, in our DFT code, 2 runs (217 atoms): 26 to 27 s each on one H100.", "r²SCAN single point of the defect in the perfect supercell, with a search for lower electronic states, in our DFT code (217 atoms): 1,206 s on 16 vCPUs (AMD EPYC).", "r²SCAN single point of the host alone in the perfect supercell, with a search for lower electronic states, in our DFT code (216 atoms): 1,395 s on 16 vCPUs (AMD EPYC).", "RPBE single point of the defect in the perfect supercell, with a search for lower electronic states, in our DFT code (217 atoms): 750 s on 16 vCPUs (AMD EPYC).", "RPBE single point of the host alone in the perfect supercell, with a search for lower electronic states, in our DFT code (216 atoms): 748 s on 16 vCPUs (AMD EPYC)."]}